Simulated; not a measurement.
{"formula": "VBr3F6", "space_group": "P-1", "property": "orbital make-up of the electronic states", "method": {"name": "r²SCAN+rVV10, with Löwdin's projections of the states", "program": "our DFT code", "known_error": "In our tests on 61 crystals, our DFT code and VASP agreed within 0.05 eV on a centre and 1 point on a share nine times in ten, but another choice of orbitals often changes a share by 10 to 60% of itself, and typically moves a centre by 0.1 eV, or by 0.3 for an early metal's d and 0.7 for a metal's p."}, "notes": ["Our DFT code projects the states on free atoms' orbitals, made orthogonal by Löwdin's method, and our own script averages over energy, so counts and shares are approximate.", "A shell's centre is the mean energy of the middle 80% of its filled states, over all its element's atoms, and its marks are the means around their 10% and 90% points. Its count includes its share of the bonds, so a formally empty shell has one too.", "What a shell has below the lowest energy that is counted, as in the 2s bands of N, O and F, is left out, so its count can be short.", "Energies are from the valence-band top, and states are counted down to −12 eV. A shell may have gaps between its marks, so its centre is a mean and needn't be a level. Weight in a distant band can pull a mark far out, and the centre too.", "The shares of the highest filled and the lowest empty state are means over any states that are degenerate with them. Those within 0.3 eV can differ, since a flatter band nearby can outweigh that state.", "The rest of the states lies in shells that aren't named, such as most elements' outer s, or in no orbital, as between the atoms. Most metals' empty p shells aren't projected on, so their neighbours' counts and shares take in part of that weight.", "These states are calculated without spin–orbit coupling, which would split Br 4p."], "caution": "The crystal's structure or ground state is in some doubt; see the notes after the results.", "structure": {"cell": {"a": 5.302, "b": 7.586, "c": 9.647, "alpha": 89.27, "beta": 79.73, "gamma": 79.75}, "sites": [["V", "2i", 0.0487, 0.2373, 0.1975], ["Br", "2i", 0.3123, 0.2315, 0.5302], ["Br", "2i", 0.3251, 0.1806, 0.769], ["Br", "2i", 0.4019, 0.6343, 0.1777], ["F", "2i", 0.0176, 0.0328, 0.2846], ["F", "2i", 0.1674, 0.6411, 0.6632], ["F", "2i", 0.1948, 0.7784, 0.898], ["F", "2i", 0.1078, 0.4468, 0.1175], ["F", "2i", 0.2902, 0.1219, 0.0623], ["F", "2i", 0.3172, 0.2538, 0.2941]], "relaxed_in": "r²SCAN+rVV10", "starting_structure": "a guess, made by putting other elements into another crystal's structure, and relaxing or resizing it with learned potentials"}, "values": {"filled_shells": {"V 3d": {"electrons_per_atom": 2.6, "centre_eV": -5.47, "lower_mark_eV": -6.2, "upper_mark_eV": -4.5}, "Br 4p": {"electrons_per_atom": 4.6, "centre_eV": -2.3, "lower_mark_eV": -5.7, "upper_mark_eV": -0.4}, "F 2p": {"electrons_per_atom": 5.4, "centre_eV": -3.8, "lower_mark_eV": -5.7, "upper_mark_eV": -2.5}}, "shares_within_0.3_eV_of_the_valence_band_top_percent": {"Br 4p": 96, "F 2p": 3, "V 3d": 1}, "shares_within_0.3_eV_of_the_conduction_band_bottom_percent": {"V 3d": 68, "F 2p": 21, "Br 4p": 8, "the rest": 3}, "shares_of_the_highest_filled_state_percent": {"Br 4p": 96, "V 3d": 2, "F 2p": 2}, "shares_of_the_lowest_empty_state_percent": {"V 3d": 60, "Br 4p": 23, "F 2p": 14, "the rest": 3}}, "ground_state": {"method": "r²SCAN+rVV10", "program": "our DFT code", "energy_above_hull_meV_per_atom": 4, "magnetic_order": "none"}, "notes_on_the_results": {"notes": ["The remaining notes are on the crystal's structure and ground state.", "The crystal's relaxation moved far from the starting structure.", "In our tests on crystals of molecules, so narrow a gap in r²SCAN+rVV10 was typically 25 to 40% narrower than HSE06's."]}, "run_times": {"this_property": ["Our DFT code, r²SCAN+rVV10 single point with density of states (20 atoms, 60 k-points, 528-point k-mesh for the density of states): 89 s on 16 vCPUs (Intel Xeon)."]}}